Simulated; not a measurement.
{"series": "Fe clusters on W(110), with half a layer of O in threefold hollows (2×1)", "what_changes": "the number of atoms", "about": "These values are gathered from the members' own records, and the series may have further members that aren't given here. A pair of members is compared in the methods that have both. The methods disagree on it if two put it in opposite orders, each by more than any stated margin, and it's otherwise too close to tell if one is within that margin. Signs are counted likewise. A percentage is null where the mean size is within the margin. Agreement between methods doesn't show that they're right.", "quantities": [{"quantity": "energy per atom over the bulk metal, in eV", "methods_and_checks": ["Slab DFT in our DFT code, on the lowest flat and heaped clusters that a search with learned potentials and DFT found. Each semilocal method relaxed those, and any hybrid's or VASP's values are single points. A positive binding is a gain. One that breaks or much stretches a bond of the slab counts as reacted, and is used only where no other was found, or where most clusters react. A cluster is heaped if an atom sits on top of others, or stands over 1.2 Å above one and clearly further from the slab, so an upright one counts. Any other is called flat, and can be tilted, puckered or even three-dimensional. Either may be a saddle. This method missed our own marks against measurements. In r²SCAN+rVV10, dimers' binding on metals had a median error of 47% (0.09 eV; always guessing the measured median gives 34%), too strong in 6 of 14, with the right sign in 10 of 11 changes over 0.1 eV. Lone atoms' binding, nearly all on metals, had a median error of 26% (0.53 eV; always guessing the measured median gives 15%), too strong in 21 of 26, with the right sign in 48 of 62 changes over 0.1 eV. Whether the flat cluster of six is the lower gave the observed wetting in 50 of 59 pairs, and wrongly said 'wets' in 9 and 'does not wet' in 0, while guessing that metals alone are wetted gets 50. No nitride, silica or passivated face was among these. The search can miss a form's lowest cluster, and the slab, its mesh or a sheet's cell can be too small. A search of twice the effort from another seed, on 25 random pairs whose surface mostly stays intact, ended over 0.1 eV lower for 8 of 129 structures and as much higher for 1 (by at most 1.2 eV, or 11% of that one's binding against free atoms). It found 6 forms that the first hadn't, and missed 3. With a denser mesh (and a metal one layer thicker) or a wider sheet, the binding per atom of 12 clusters of four against free atoms moved by at most 0.09 eV (2%). Heaped less flat moved by at most 0.11 eV (10% of its mean size), but for one case whose new search missed the lowest heap, by 2.0 eV."], "members": [{"member": "2 atoms", "note": "The surface reacts, and a lower structure may well have been missed.", "r²SCAN+rVV10": 1.15, "RPBE": 1.14}, {"member": "3 atoms", "note": "The surface reacts, and a lower structure may well have been missed.", "r²SCAN+rVV10": 0.89, "RPBE": 0.73}], "agreement": {"margin": 0.04, "RPBE against r²SCAN+rVV10": {"on_each_member's_sign": {"agree": 2, "disagree": 0}, "on_each_pair's_order": {"agree": 1, "disagree": 0}, "mean_difference": -0.085, "mean_absolute_difference_as_percent_of_the_mean_size": 8.3, "mean_absolute_difference_in_changes_between_members_as_percent_of_their_mean_size": 57.7}}}]}